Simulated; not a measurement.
{"series": "Wet etching by H₃O⁺ (hydrolysis), with 3 further water molecules: SiF with three bridges to a siloxane cage", "what_changes": "the cage", "about": "These values are gathered from the members' own records, and the series may have further members that aren't given here. A pair of members is compared in the methods that have both. The methods disagree on it if two put it in opposite orders, each by more than any stated margin, and it's otherwise too close to tell if one is within that margin. Signs are counted likewise. A percentage is null where the mean size is within the margin. Agreement between methods doesn't show that they're right.", "quantities": [{"quantity": "the free-energy barrier at 25 °C, in kJ/mol, as the largest rise from the separate reactants, their complex or an intermediate", "methods_and_checks": ["Each cluster is a free molecule, whose name gives the bond that breaks after a dash, or as atoms 1 and 2 of its SMILES, and one step's rate isn't a film's etch rate. The functionals' values are def2-TZVPD single points by PySCF 2.15.1, in SMD water unless another continuum is named, on B3LYP-D4's structures, which a learned potential proposed, and with B3LYP-D4's vibrations. Any CCSD(T) is Psi4 1.11's DLPNO, with MP2's correction to the basis limit and ωB97M-V's solvation. The separate reactants are the cluster alone, and the etchant with its waters, each at 1 mol/L but for water, which is pure. Every method's barrier is along the path whose top is the lowest found by ωB97M-V, though it may start from a minimum beside that path, and every method's highest free energy is on that same path, which needn't be the lowest by the other methods. These calculations missed their check against measurements. ωB97M-V's barriers are 13 kJ/mol (17%) off on average for molecules in water, and order 49 of 53 clearly different pairs rightly, but its differences are about as far off as the measured ones are large. Against films' etch rates it's 27 kJ/mol (30%) off for Si, Ge and their compounds, and 44 (54%) too low for metals' oxides. It orders only 24 of 35 clear pairs of films rightly, and wrongly makes nitride faster than silica in dilute HF, and Ge slower than Si in H₂O₂.", "H₃O⁺ has to stay beside the bond, and one of its own few waters attacks, so its barrier is probably higher than in a bath. ", "Water's own path also runs in such a bath, so a barrier above water's doesn't mean that this etchant slows the step."], "members": [{"member": "SiF–O at a corner of the cage Si₄O₆, whose other corners bear H", "note": "Associative.", "r²SCAN-D4": 59.7, "LC-ωPBE-D3(BJ)": 64.3, "ωB97M-V in C-PCM": 72.4}, {"member": "SiF–O at a corner of the prism Si₆O₉, on the edge between its two triangles, whose other corners bear H", "note": "Associative. Its record lists a doubt.", "PBE0-D3(BJ)": 110.6, "r²SCAN-D4": 102.0, "LC-ωPBE-D3(BJ)": 105.1, "ωB97M-V in C-PCM": 110.8}, {"member": "SiF–O at a corner of the cube Si₈O₁₂, whose other corners bear H", "note": "Associative.", "PBE0-D3(BJ)": 106.6, "r²SCAN-D4": 102.3, "LC-ωPBE-D3(BJ)": 106.1, "ωB97M-V in C-PCM": 110.2}]}, {"quantity": "the path's highest free energy above the separate reactants at 25 °C, in kJ/mol", "methods_and_checks": ["Each cluster is a free molecule, whose name gives the bond that breaks after a dash, or as atoms 1 and 2 of its SMILES, and one step's rate isn't a film's etch rate. The functionals' values are def2-TZVPD single points by PySCF 2.15.1, in SMD water unless another continuum is named, on B3LYP-D4's structures, which a learned potential proposed, and with B3LYP-D4's vibrations. Any CCSD(T) is Psi4 1.11's DLPNO, with MP2's correction to the basis limit and ωB97M-V's solvation. The separate reactants are the cluster alone, and the etchant with its waters, each at 1 mol/L but for water, which is pure. Every method's barrier is along the path whose top is the lowest found by ωB97M-V, though it may start from a minimum beside that path, and every method's highest free energy is on that same path, which needn't be the lowest by the other methods. These calculations missed their check against measurements. ωB97M-V's barriers are 13 kJ/mol (17%) off on average for molecules in water, and order 49 of 53 clearly different pairs rightly, but its differences are about as far off as the measured ones are large. Against films' etch rates it's 27 kJ/mol (30%) off for Si, Ge and their compounds, and 44 (54%) too low for metals' oxides. It orders only 24 of 35 clear pairs of films rightly, and wrongly makes nitride faster than silica in dilute HF, and Ge slower than Si in H₂O₂.", "H₃O⁺ has to stay beside the bond, and one of its own few waters attacks, so its barrier is probably higher than in a bath. ", "Water's own path also runs in such a bath, so a barrier above water's doesn't mean that this etchant slows the step."], "members": [{"member": "SiF–O at a corner of the cage Si₄O₆, whose other corners bear H", "r²SCAN-D4": 59.7, "LC-ωPBE-D3(BJ)": 64.3, "ωB97M-V in C-PCM": 72.4}, {"member": "SiF–O at a corner of the prism Si₆O₉, on the edge between its two triangles, whose other corners bear H", "PBE0-D3(BJ)": 110.6, "r²SCAN-D4": 102.0, "LC-ωPBE-D3(BJ)": 105.1, "ωB97M-V in C-PCM": 110.8}, {"member": "SiF–O at a corner of the cube Si₈O₁₂, whose other corners bear H", "PBE0-D3(BJ)": 106.6, "r²SCAN-D4": 102.3, "LC-ωPBE-D3(BJ)": 106.1, "ωB97M-V in C-PCM": 110.2}]}]}